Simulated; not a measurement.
{"property": "local vibrational modes of a defect", "host": "Hf₀.₅Zr₀.₅O₂ in hafnia's polar orthorhombic form, with Hf and Zr in alternate (001) planes", "formula": "HfZrO4", "defect": "N on a site of O paired with Y on a site of Zr", "symbol": "N_O–Y_Zr", "charge": "+3", "space_group_of_the_host": "Pc", "series": ["Local modes of N on a site of O paired with another defect, in Hf₀.₅Zr₀.₅O₂ in hafnia's polar orthorhombic form, with Hf and Zr in alternate (001) planes", "Local modes of N_O–Y_Zr in Hf₀.₅Zr₀.₅O₂ in hafnia's polar orthorhombic form, with Hf and Zr in alternate (001) planes, by charge", "Local modes of N_O–Y_Zr(+3) across hosts"], "method": "Every value is calculated by DFT, and not measured, in the plane-wave PAW program VASP 6.6.1, and is in the meta-GGA r²SCAN unless it's under another method's name. The cell has 96 sites, on the lattice of r²SCAN in our DFT code, with one mean-value k-point, a cutoff of 500 eV and the PAW files Hf_sv_GW, N_GW_new, O_GW_new, Y_sv and Zr_sv_GW. Its charge has a uniform background, and its forces no correction for that. Each run began with a rough one in PBEsol, from neutral atoms, whose mismatch in charge can set off a BRMIX warning there. The form and spin that it starts from were the lowest at this charge in HSE06, in a search of many sites, shapes and spins in our DFT code, on an earlier build, in which this charge is stable for some Fermi levels. That leaves out states whose carrier spreads into the host's bands. Such a search misses a lower form in about 4% of cases. r²SCAN relaxed that start, and moved the light atom (N#1) by ±0.02 Å along three axes. The other force constants began as the perfect supercell's in r²SCAN, with guessed springs for new bonds. Those that a local mode needs were then calculated, by further moves along it, until at least 95% of it lay along calculated moves. That analysis is by our own code. To compare methods, the screened hybrid HSE06 and the GGAs PBEsol and RPBE were each set to relax the defect in that cell, and to move it there along the highest of those modes, up to three (only the highest of a degenerate set), allowing for a small change in their shape. All keep that one lattice. Each method's own would change its values. There is no dispersion term, spin–orbit coupling, temperature or zero-point expansion of the lattice.", "lab_check": "For modes of heavier atoms, r²SCAN passed a check against 45 measured lines in semiconductors, with none in an oxide. It found no mode for one. Its harmonic values of the rest were 2.0% off on average and 9% at worst, and its changes between defects in one host were 8% off, with the right sign in 269 of the 270 that were over 3%. HSE06 was about 2% off, and PBEsol and RPBE 3 to 4% too low. Over both H and heavier atoms, 45 isotope shifts were 4.6% off. Most of the measured lines were read in abstracts, reviews and tables, and no mode in a gap of the host's bands was among them.", "known_error": "In 95 defects in oxides, nitrides and other crystals with wide gaps, a cell of about twice this size changed local modes by 0.5% on average and 2.6% at most, but for one that relaxed otherwise. A 2×2×2 k-mesh changed those of about 120 defects by 0.2% on average and 3% at most. Harder PAW files at 950 eV changed 115 defects' modes by 0.5% on average and 7% at most. Moving every atom changed three defects' by at most 0.2%. A mode near a band's edge can count as local in one cell and not in another, and one can be missed if it's weakly localised, above all in a gap, or if it lies mostly on a displaced neighbour. Under 1,000 cm⁻¹ HSE06's values, which come from its forces, are now and then rough. ", "definitions": "A local mode here lies outside the perfect crystal's phonon bands (over 1% above their top, or in a gap and 2.5% clear of them), and has at least 30% of its kinetic energy on the light atoms and their neighbours. The defect's other atoms may have modes of their own, which are given apart, and only where they were calculated and lie over 2% above the bands. The point group is that of the atoms within about 3 Å of the defect, to 0.05 Å. Modes that it makes degenerate are given as one, at their mean, since the cell's shape and its k-points can split them, and can lower the point group too. Wavenumbers are harmonic unless they're called anharmonic, and are for each element's commonest isotope. Whether a mode shows in infrared absorption or Raman scattering isn't calculated. A light atom's force constants and own wavenumbers are with every other atom held, along its three principal axes, and aren't lines of a spectrum. Its quartiles are those of the wavenumbers among which its kinetic energy along that axis is shared once all atoms move. Inside the host's bands these are rough, since they rest mostly on the perfect crystal's force constants, and are no sharp lines. A small v is a vacancy.", "structure_in_r²SCAN": {"shape": "One N lies between the sites, with 2 O at 1.34 to 1.36 Å, 2 Hf at 2.25 to 2.71 Å and 1 Y at 2.35 Å. One Y lies on a 7-fold site of Zr, with 7 O at 2.09 to 2.73 Å and 1 N at 2.35 Å. A 3-fold site of O is empty, 1.62 Å from the N and 2.16 Å from the Y. Those two atoms are 2.35 Å apart.", "point_group": "C1", "atoms_Å": {"N#1": "0.000 0.000 0.000", "O#2": "-0.179 0.221 -1.305", "O#3": "-1.188 0.140 0.652", "Hf#4": "0.864 -1.764 -1.088", "Y#5": "0.566 1.371 1.821", "Hf#6": "-2.058 1.438 -1.026"}, "largest_force_left_eV/Å": 0.005}, "electrons_in_r²SCAN": {"net_spin_μB": 1, "moments_in_the_atoms'_spheres_μB": {"N#1": 0.43, "O#2": 0.19, "O#3": 0.1}, "least_gap_within_one_spin_at_the_k_point_eV": 1.82, "energies_of_other_net_spins_above_it_unrelaxed_eV": {"3 μB": 4.58}}, "top_of_the_host's_phonon_bands_in_r²SCAN": "784 cm⁻¹, from the force constants of a perfect cell of 144 sites. Those lack the long-range field of the longest longitudinal optical waves, which may lie higher, or in a gap. Without that field a gap among the optical bands can also close, and a mode in it then isn't listed.", "local_modes": [{"r²SCAN_wavenumber_cm⁻¹": 1137, "degeneracy": 1, "lies": "45% above the host's phonon bands", "motion": "It mainly stretches O#2–N#1.", "shares_of_its_kinetic_energy": {"N#1": 0.57, "O#2": 0.34, "O#3": 0.09}, "moves_for_a_longest_of_1": {"N#1": "0.65 -0.21 0.73", "O#2": "-0.21 0.16 -0.68", "O#3": "-0.35 0.05 0.08"}, "changes_of_bonds_with_those_moves": {"N#1–O#2": 1.55, "N#1–O#3": 0.59, "N#1–Y#5": -0.61, "N#1–Hf#6": 0.89}, "isotopes_in_r²SCAN": [{"change": "¹⁵N in place of ¹⁴N at N#1", "wavenumber_cm⁻¹": 1116, "shift_cm⁻¹": -21.5}, {"change": "¹⁸O in place of ¹⁶O at O#2", "wavenumber_cm⁻¹": 1116, "shift_cm⁻¹": -21.4}], "by_method_cm⁻¹": {"r²SCAN": 1137, "HSE06": 1225, "PBEsol": 1110, "RPBE": 1091}, "methods'_range_as_%_of_their_mean": 11.7}, {"r²SCAN_wavenumber_cm⁻¹": 978, "degeneracy": 1, "lies": "25% above the host's phonon bands", "motion": "It mainly stretches O#3–N#1.", "shares_of_its_kinetic_energy": {"N#1": 0.62, "O#3": 0.29, "O#2": 0.07}, "moves_for_a_longest_of_1": {"N#1": "0.70 -0.17 -0.69", "O#2": "-0.02 -0.07 0.30", "O#3": "-0.58 0.03 0.25"}, "changes_of_bonds_with_those_moves": {"N#1–O#2": -0.86, "N#1–O#3": 1.59, "N#1–Hf#4": -0.75, "N#1–Y#5": 0.48, "N#1–Hf#6": 0.36}, "isotopes_in_r²SCAN": [{"change": "¹⁵N in place of ¹⁴N at N#1", "wavenumber_cm⁻¹": 958, "shift_cm⁻¹": -20.4}, {"change": "¹⁸O in place of ¹⁶O at O#3", "wavenumber_cm⁻¹": 962, "shift_cm⁻¹": -15.9}], "by_method_cm⁻¹": {"r²SCAN": 978, "HSE06": 1083, "PBEsol": 984, "RPBE": 947}, "methods'_range_as_%_of_their_mean": 13.6}], "light_atoms_in_r²SCAN": [{"atom": "N#1", "neighbours_Å": {"O#2": 1.336, "O#3": 1.363, "Hf#4": 2.245, "Y#5": 2.349, "Hf#6": 2.712}, "principal_axes": [{"axis": "0.71 -0.22 0.67", "force_constant_eV/Å²": 41.9, "own_wavenumber_cm⁻¹": 902, "quartiles_cm⁻¹": [370, 1140, 1140]}, {"axis": "-0.63 0.23 0.74", "force_constant_eV/Å²": 32.9, "own_wavenumber_cm⁻¹": 799, "quartiles_cm⁻¹": [310, 980, 980]}, {"axis": "-0.31 -0.95 0.02", "force_constant_eV/Å²": 9.83, "own_wavenumber_cm⁻¹": 437, "quartiles_cm⁻¹": [360, 470, 490]}]}], "bonds_by_method_Å": {"mean from N#1 to O#2 and O#3": {"r²SCAN": 1.349, "HSE06": 1.33, "PBEsol": 1.35, "RPBE": 1.362}}, "host_crystal": {"primitive_cell_Å": ["0.0000 5.0511 0.0000", "-0.0077 0.0000 5.0781", "5.2654 0.0000 -0.0080"], "supercell_matrices": {"96 sites": [[0, 0, 2], [1, 2, 0], [-2, 0, 1]]}}, "run_times": ["r²SCAN relaxation, force constants and local modes, in VASP, in the small cell (96 atoms): 6,027 s on 16 vCPUs (AMD EPYC).", "HSE06 relaxation and displacements, in VASP, in the small cell (96 atoms): 15,433 s on 32 vCPUs (AMD EPYC).", "PBEsol relaxation and displacements, in VASP, in the small cell (96 atoms): 1,617 s on 16 vCPUs (AMD EPYC).", "RPBE relaxation and displacements, in VASP, in the small cell (96 atoms): 2,482 s on 16 vCPUs (Intel Xeon).", "r²SCAN single point at another spin, in VASP, in the small cell (96 atoms): 551 s on 16 vCPUs (AMD EPYC)."]}